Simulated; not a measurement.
{"material": "Im-3m Fe(110) on I4₁/a SrMoO₄(112)", "family": "metals on semiconductors and insulators", "design": {"substrate": "SrMoO4", "film": "Fe", "fit": 1}, "method": "One abrupt interface between two stoichiometric slabs in vacuum, at 0 K, with the film strained to the substrate. Indices are on the axes of each space group's standard setting. Each crystal was relaxed beforehand in r²SCAN+rVV10 in VASP. The learned potential PET-MAD ranked its faces and endings, and with D3 chose the arrangement, and but for magnetic metals and some other magnets set the film's thinning and inner displacements and each slab's far face, which DFT holds as they are. r²SCAN+rVV10 in our DFT code (PAW, 480 eV, dipole correction) relaxed up to 6 Å on each side of the interface, and the same atoms of each slab alone, for up to three pairs of endings. The values are those of the pair with the highest work of separation less the cost of its two cuts, which is the potential's less what the bare slabs gain in DFT. Band edges are those of the unstrained bulk crystals in HSE06, plus any spin–orbit shift from r²SCAN in VASP, lined up by the atoms' potentials in each slab's middle, and followed to the interface along any field there.", "check_against_measurements": {"summary": "The barriers were compared with published measurements on 249 pairs, whatever face was measured and with a pair's two barriers related by its measured gap, and were 0.45 eV off for electrons and 0.53 for holes (root mean square), with the largest misses on wide gaps. Their differences between two substrates under one metal beat predicting none, though for electrons only narrowly without the gaps of over 5 eV, but those between two metals on one substrate didn't: they were 0.44 eV off against 0.38, though 70% of those measured at 0.2 eV or more had the right sign. The works were compared with those of 62 pairs, mostly from liquid drops on ceramics or glass and then raised by 28% (the median by which the solid metals' calculated surface energies exceed their liquids' measured surface tensions), and were 0.76 J/m² too high on average, most of all on nitrides, SiC and diamond, and their differences were worse than predicting none (1.04 against 0.54 J/m²). The dipole is unchecked. Where two metals' barriers were calculated to differ by 0.65 eV or more, the measured difference was typically a third of that, so a ranking of metals is the calculation's, and may not hold in real contacts. The 25 electron barriers that were calculated at 0.6 eV or less, with 1.5 eV or more for holes, were 0.5 eV too low on average. About a fifth of the library was added after this comparison: most of its magnets, ordered alloys and semimetals, every crystal of over 24 atoms, and those with Pr, Nd or a noble gas. Eleven electron barriers with those metals, seven of them Cr's, were then 0.77 eV off, or 0.43 without Cr on BN, which was 2.2 eV too low. Three more were stopped unfinished.", "properties": {"electron barrier": {"bar": "missed, with an error in a change of substrate of 0.63 eV, against a bar of 0.40 and 1.31 for predicting no change", "least_change_taken_as_resolved": "0.65 eV"}, "hole barrier": {"bar": "missed, with an error in a change of substrate of 0.80 eV, against a bar of 0.40 and 1.71 for predicting no change", "least_change_taken_as_resolved": "0.8 eV"}}, "failed": {"a barrier's change between two metals on one substrate": "an error of 0.44 eV, against a bar of 0.40 and 0.38 for predicting no change", "work of separation": "an error in a change of 1.04 J/m², against a bar of 0.45 and 0.54 for predicting no change"}}, "known_limit": "Against measurements of liquid metals on crystals with a gap, this method's works of separation did worse than predicting no change. They are those of ideal, clean faces, and can be many times the measured ones, above all on diamond, SiC and nitrides. Our DFT code often warns that a k-mesh, which is shifted off Γ, lacks the crystal's symmetry. For 107 bulk crystals with that warning, the HSE06 gaps were within 0.1 eV of VASP's. Its effect on the slabs is untested.", "warnings": ["Nothing tests how far the two crystals would react in time, or whether this interface could be grown. Other faces, endings or oxygen contents can give very different values."], "caution": "Some of these results are doubtful; see the notes after them.", "substrate": {"formula": "SrMoO4", "space_group": "I4_1/a", "lattice_lengths_A": [5.392, 5.392, 11.893], "face": "(112)", "cells_in_the_ending": 1, "outer_planes_before_relaxing": "O, O₂ at 1.0 Å, Sr₂Mo₂O at 1.7 Å, O at 2.0 Å (the cut goes through a plane of O₂, and leaves it partly filled, with O)", "on_the_relaxed_bare_face": "each element's outermost atom lies at a depth of 0.0 Å for O, 1.7 Å for Mo and 1.7 Å for Sr", "hse06_gap_eV": 5.18, "r2scan_rvv10_gap_without_spin_orbit_coupling_eV": 4.1, "spin_orbit_coupling_included": true, "bare_ionisation_energy_eV": 8.28, "bare_electron_affinity_eV": 3.1}, "film": {"formula": "Fe", "space_group": "Im-3m", "lattice_lengths_A": [2.855, 2.855, 2.855], "face": "(110)", "cells_in_the_ending": 1, "outer_planes_before_relaxing": "Fe, Fe at 2.0 Å", "note": "The lattice lengths are the unstrained crystal's, and the bare levels the strained film's.", "bare_work_function_eV": 4.85}, "fit": "9 cells of Fe(110) on 1 of SrMoO₄(112), with [1-12] along [11-1], in 53.9 Å² and 126 atoms; the film is strained by +2.8% and +1.0% in the plane and −2.1% along its normal", "values": {"electron_barrier_eV": 0.8, "hole_barrier_eV": 4.38, "work_of_separation_J_per_m2": 1.22, "shortest_distance_across_A": 1.94, "interface_dipole_eV": 0.95}, "standard_errors": {}, "definitions": {"electron_barrier_eV": "The substrate's conduction edge less the Fermi level.", "hole_barrier_eV": "The Fermi level less the substrate's valence edge.", "work_of_separation_J_per_m2": "The energy to part the interface into two relaxed slabs, with the film still strained.", "shortest_distance_across_A": "The shortest distance between an atom of the substrate and one of the film.", "interface_dipole_eV": "How far joining raises the film's levels against the substrate's, from where a common vacuum level puts them."}, "search": ["the learned potential PET-MAD, with D3's dispersion, relaxed 32 placings, and has a work of separation of 2.17 J/m² for this one", "SrMoO₄ ends, before relaxing and in one cell of its face, in O, O₂ at 1.0 Å, Sr₂Mo₂O at 1.7 Å, O at 2.0 Å (the cut goes through a plane of O₂, and leaves it partly filled, with O)", "the potential has no spin, and was given Cr in place of Fe", "in the search, ferromagnetic Fe kept its bulk's structure throughout"], "other_endings": [], "bonding": "shortest distance across 1.94 Å (Fe–O, the film's atom first); contacts within 1.17 times their covalent radii and 0.7 Å of both atoms' shortest: Fe–O 16.7 per nm² at 1.94–2.12 Å, Fe–Mo 3.7 per nm² at 2.53–2.66 Å, Fe–Sr 1.9 per nm² at 3.07 Å", "structure": {"cell_A": [[7.064, 0.0, 0.0], [0.0, 7.625, 0.0], [0.0, 0.0, 44.8]], "symbols": "O O O O Sr Sr Mo Mo O O O O O O O O Sr Sr Mo Mo O O O O O O O O Sr Sr Mo Mo O O O O O O O O Sr Sr Mo Mo O O O O O O O O Sr Sr Mo Mo O O O O O O O O Sr Sr Mo Mo O O O O Fe Fe Fe Fe Fe Fe Fe Fe Fe Fe Fe Fe Fe Fe Fe Fe Fe Fe Fe Fe Fe Fe Fe Fe Fe Fe Fe Fe Fe Fe Fe Fe Fe Fe Fe Fe Fe Fe Fe Fe Fe Fe Fe Fe Fe Fe Fe Fe Fe Fe Fe Fe Fe Fe", "substrate_atoms": 72, "positions_from_the_learned_potential_A": [[0.52, 5.96, 7.27], [4.36, 6.23, 8.1], [2.21, 0.47, 8.33], [4.84, 1.51, 8.57], [0.23, 1.75, 9.06], [3.95, 3.9, 9.02], [0.32, 5.65, 8.92], [3.81, 0.07, 8.91], [6.39, 4.14, 9.05], [1.91, 5.22, 9.62], [6.71, 7.09, 9.76], [2.4, 2.35, 10.41], [3.79, 7.34, 10.67], [6.49, 2.35, 11.34], [4.32, 4.21, 11.47], [6.93, 5.22, 11.93], [2.37, 5.75, 12.12], [5.88, 7.59, 12.15], [2.37, 1.93, 12.14], [5.9, 3.8, 12.17], [1.34, 0.49, 12.33], [3.97, 1.57, 12.83], [1.73, 3.34, 12.99], [4.47, 6.08, 13.63], [5.85, 3.45, 13.9], [1.52, 6.19, 14.53], [6.35, 0.36, 14.69], [1.91, 1.44, 15.14], [4.42, 1.91, 15.37], [0.89, 3.81, 15.37], [4.42, 5.72, 15.37], [0.89, 0.0, 15.37], [3.4, 4.28, 15.59], [6.02, 5.36, 16.05], [3.79, 7.16, 16.2], [6.53, 2.27, 16.84], [0.84, 7.26, 17.11], [3.58, 2.37, 17.74], [1.35, 4.17, 17.9], [3.97, 5.25, 18.35], [6.48, 5.72, 18.58], [2.95, 0.0, 18.58], [6.48, 1.91, 18.58], [2.95, 3.81, 18.58], [5.46, 0.47, 18.8], [1.02, 1.55, 19.26], [5.85, 3.34, 19.41], [1.52, 6.08, 20.05], [2.9, 3.45, 20.32], [5.57, 6.15, 20.93], [3.42, 0.46, 21.19], [6.07, 1.38, 21.74], [1.49, 2.0, 21.84], [5.0, 3.7, 21.77], [1.48, 5.68, 21.75], [5.0, 7.58, 21.79], [0.37, 4.33, 21.98], [3.05, 5.2, 22.45], [0.98, 7.14, 22.64], [3.82, 2.57, 24.06], [4.92, 7.11, 23.5], [0.72, 2.66, 24.17], [5.49, 4.17, 25.57], [0.91, 5.57, 25.43], [3.49, 5.5, 24.84], [7.01, 0.18, 24.74], [3.64, 1.57, 25.57], [0.23, 3.86, 25.47], [2.16, 0.32, 25.99], [4.78, 0.03, 26.22], [2.41, 3.6, 26.35], [6.97, 1.86, 26.48], [6.67, 2.36, 37.53], [5.5, 1.52, 35.56], [6.67, 2.36, 33.58], [5.5, 1.52, 31.6], [6.67, 2.36, 29.63], [5.5, 1.52, 27.65], [6.67, 4.9, 37.53], [5.5, 4.06, 35.56], [6.67, 4.9, 33.58], [5.5, 4.06, 31.6], [6.67, 4.9, 29.63], [5.5, 4.06, 27.65], [1.96, 4.06, 37.53], [0.79, 3.21, 35.56], [1.96, 4.06, 33.58], [0.79, 3.21, 31.6], [1.96, 4.06, 29.63], [0.79, 3.21, 27.65], [4.32, 3.21, 37.53], [3.14, 2.36, 35.56], [4.32, 3.21, 33.58], [3.14, 2.36, 31.6], [4.32, 3.21, 29.63], [3.14, 2.36, 27.65], [6.67, 7.45, 37.53], [5.5, 6.6, 35.56], [6.67, 7.45, 33.58], [5.5, 6.6, 31.6], [6.67, 7.45, 29.63], [5.5, 6.6, 27.65], [1.96, 6.6, 37.53], [0.79, 5.75, 35.56], [1.96, 6.6, 33.58], [0.79, 5.75, 31.6], [1.96, 6.6, 29.63], [0.79, 5.75, 27.65], [4.32, 5.75, 37.53], [3.14, 4.9, 35.56], [4.32, 5.75, 33.58], [3.14, 4.9, 31.6], [4.32, 5.75, 29.63], [3.14, 4.9, 27.65], [1.96, 1.52, 37.53], [0.79, 0.67, 35.56], [1.96, 1.52, 33.58], [0.79, 0.67, 31.6], [1.96, 1.52, 29.63], [0.79, 0.67, 27.65], [4.32, 0.67, 37.53], [3.14, 7.45, 35.56], [4.32, 0.67, 33.58], [3.14, 7.45, 31.6], [4.32, 0.67, 29.63], [3.14, 7.45, 27.65]], "relaxed_positions_A": [[0.52, 5.96, 7.27], [4.36, 6.23, 8.1], [2.21, 0.47, 8.33], [4.84, 1.51, 8.57], [0.23, 1.75, 9.06], [3.95, 3.9, 9.02], [0.32, 5.65, 8.92], [3.81, 0.07, 8.91], [6.39, 4.14, 9.05], [1.91, 5.22, 9.62], [6.71, 7.09, 9.76], [2.4, 2.35, 10.41], [3.79, 7.34, 10.67], [6.49, 2.35, 11.34], [4.32, 4.21, 11.47], [6.93, 5.22, 11.93], [2.37, 5.75, 12.12], [5.88, 7.59, 12.15], [2.37, 1.93, 12.14], [5.9, 3.8, 12.17], [1.34, 0.49, 12.33], [3.97, 1.57, 12.83], [1.73, 3.34, 12.99], [4.47, 6.08, 13.63], [5.85, 3.45, 13.9], [1.52, 6.19, 14.53], [6.35, 0.36, 14.69], [1.91, 1.44, 15.14], [4.42, 1.91, 15.37], [0.89, 3.81, 15.37], [4.42, 5.72, 15.37], [0.89, 0.0, 15.37], [3.4, 4.28, 15.59], [6.02, 5.36, 16.05], [3.79, 7.16, 16.2], [6.53, 2.27, 16.84], [0.84, 7.26, 17.11], [3.58, 2.37, 17.74], [1.35, 4.17, 17.9], [3.97, 5.25, 18.35], [6.48, 5.72, 18.58], [2.95, 0.0, 18.58], [6.48, 1.91, 18.58], [2.95, 3.81, 18.58], [5.46, 0.47, 18.8], [1.02, 1.55, 19.26], [5.85, 3.34, 19.41], [1.52, 6.08, 20.05], [2.9, 3.45, 20.32], [5.55, 6.12, 20.91], [3.35, 0.37, 21.12], [6.03, 1.33, 21.61], [1.49, 1.97, 21.9], [5.03, 3.69, 21.88], [1.48, 5.7, 21.76], [4.95, 7.55, 21.75], [0.4, 4.33, 21.94], [3.04, 5.21, 22.48], [0.92, 7.11, 22.69], [3.64, 2.29, 23.52], [4.86, 7.1, 23.46], [0.16, 2.63, 23.99], [5.24, 4.31, 25.4], [0.65, 5.57, 25.45], [3.21, 5.75, 24.93], [6.83, 0.29, 24.8], [3.38, 1.83, 25.26], [-0.02, 3.82, 25.38], [2.18, 0.41, 25.5], [4.62, 0.5, 26.14], [2.22, 3.27, 25.8], [6.79, 2.16, 26.52], [6.29, 2.73, 37.61], [5.11, 1.89, 35.63], [6.29, 2.73, 33.65], [5.09, 1.87, 31.67], [6.26, 2.7, 29.73], [5.09, 1.86, 27.63], [6.29, 5.28, 37.61], [5.11, 4.43, 35.63], [6.29, 5.28, 33.65], [5.12, 4.43, 31.66], [6.3, 5.25, 29.6], [5.11, 4.44, 27.45], [1.58, 4.43, 37.61], [0.4, 3.58, 35.63], [1.58, 4.43, 33.65], [0.4, 3.57, 31.68], [1.57, 4.41, 29.74], [0.4, 3.48, 27.85], [3.93, 3.58, 37.61], [2.76, 2.73, 35.63], [3.93, 3.58, 33.65], [2.76, 2.74, 31.67], [3.96, 3.59, 29.67], [2.82, 2.88, 27.64], [6.29, 7.82, 37.61], [5.11, 6.97, 35.63], [6.29, 7.82, 33.65], [5.12, 6.97, 31.68], [6.27, 7.78, 29.7], [5.1, 6.92, 27.67], [1.58, 6.97, 37.61], [0.4, 6.12, 35.63], [1.58, 6.97, 33.65], [0.41, 6.11, 31.65], [1.58, 6.96, 29.61], [0.45, 5.97, 27.44], [3.93, 6.12, 37.61], [2.76, 5.28, 35.63], [3.93, 6.12, 33.65], [2.76, 5.28, 31.68], [3.99, 6.15, 29.73], [2.81, 5.34, 27.94], [1.58, 1.89, 37.61], [0.4, 1.04, 35.63], [1.58, 1.89, 33.65], [0.4, 1.02, 31.66], [1.61, 1.88, 29.68], [0.45, 0.89, 27.8], [3.93, 1.04, 37.61], [2.76, 7.82, 35.63], [3.93, 1.04, 33.65], [2.75, 7.82, 31.65], [3.92, 1.05, 29.64], [2.74, 7.82, 27.53]], "largest_force_eV_per_A": 0.074}, "notes_on_the_results": {"warnings": ["SrMoO₄'s bare levels, and so the dipole, are those of its partly filled plane, and may be far from a real surface's. So may the line-up, where the crystals hardly bond.", "The joined cell has rearranged, moving an atom of O in SrMoO₄ by 1.3 Å, and another search could end elsewhere."]}, "run_times": ["structure search with the learned potential PET-MAD and D3 (126 atoms): 431 s on 16 vCPUs (AMD EPYC).", "r²SCAN+rVV10 potentials and edges of a bulk crystal in our DFT code (12 atoms): 10 s on 16 vCPUs (Intel Xeon).", "HSE06 band edges of a bulk crystal in our DFT code (12 atoms): 11 s on 16 vCPUs (AMD EPYC).", "r²SCAN+rVV10 relaxation of a slab in our DFT code, 4 runs (54 to 126 atoms): 30 to 2,873 s each on 16 vCPUs (AMD EPYC, Intel Xeon).", "r²SCAN+rVV10 single point of a slab in our DFT code (126 atoms): 478 s on 60 vCPUs (Intel Xeon).", "r²SCAN+rVV10 single point of a slab in our DFT code, 2 runs (54 to 72 atoms): 79 to 113 s each on 16 vCPUs (AMD EPYC, Intel Xeon)."]}